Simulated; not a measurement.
{"material": "I4₁md TaP(101) on I-42d ZnSnSb₂(110)", "family": "metals on semiconductors and insulators", "design": {"substrate": "ZnSnSb2", "film": "TaP", "fit": 1}, "method": "One abrupt interface between two stoichiometric slabs in vacuum, at 0 K, with the film strained to the substrate. Indices are on the axes of each space group's standard setting. Each crystal was relaxed beforehand in r²SCAN+rVV10 in VASP. The learned potential PET-MAD ranked its faces and endings, and with D3 chose the arrangement, and but for magnetic metals and some other magnets set the film's thinning and inner displacements and each slab's far face, which DFT holds as they are. r²SCAN+rVV10 in our DFT code (PAW, 480 eV, dipole correction) relaxed up to 6 Å on each side of the interface, and the same atoms of each slab alone, for up to three pairs of endings. The values are those of the pair with the highest work of separation less the cost of its two cuts, which is the potential's less what the bare slabs gain in DFT. Band edges are those of the unstrained bulk crystals in HSE06, plus any spin–orbit shift from r²SCAN in VASP, lined up by the atoms' potentials in each slab's middle, and followed to the interface along any field there.", "check_against_measurements": {"summary": "The barriers were compared with published measurements on 249 pairs, whatever face was measured and with a pair's two barriers related by its measured gap, and were 0.45 eV off for electrons and 0.53 for holes (root mean square), with the largest misses on wide gaps. Their differences between two substrates under one metal beat predicting none, though for electrons only narrowly without the gaps of over 5 eV, but those between two metals on one substrate didn't: they were 0.44 eV off against 0.38, though 70% of those measured at 0.2 eV or more had the right sign. The works were compared with those of 62 pairs, mostly from liquid drops on ceramics or glass and then raised by 28% (the median by which the solid metals' calculated surface energies exceed their liquids' measured surface tensions), and were 0.76 J/m² too high on average, most of all on nitrides, SiC and diamond, and their differences were worse than predicting none (1.04 against 0.54 J/m²). The dipole is unchecked. Where two metals' barriers were calculated to differ by 0.65 eV or more, the measured difference was typically a third of that, so a ranking of metals is the calculation's, and may not hold in real contacts. The 25 electron barriers that were calculated at 0.6 eV or less, with 1.5 eV or more for holes, were 0.5 eV too low on average. About a fifth of the library was added after this comparison: most of its magnets, ordered alloys and semimetals, every crystal of over 24 atoms, and those with Pr, Nd or a noble gas. Eleven electron barriers with those metals, seven of them Cr's, were then 0.77 eV off, or 0.43 without Cr on BN, which was 2.2 eV too low. Three more were stopped unfinished.", "properties": {"electron barrier": {"bar": "missed, with an error in a change of substrate of 0.63 eV, against a bar of 0.40 and 1.31 for predicting no change", "least_change_taken_as_resolved": "0.65 eV"}, "hole barrier": {"bar": "missed, with an error in a change of substrate of 0.80 eV, against a bar of 0.40 and 1.71 for predicting no change", "least_change_taken_as_resolved": "0.8 eV"}}, "failed": {"a barrier's change between two metals on one substrate": "an error of 0.44 eV, against a bar of 0.40 and 0.38 for predicting no change", "work of separation": "an error in a change of 1.04 J/m², against a bar of 0.45 and 0.54 for predicting no change"}}, "known_limit": "Against measurements of liquid metals on crystals with a gap, this method's works of separation did worse than predicting no change. They are those of ideal, clean faces, and can be many times the measured ones, above all on diamond, SiC and nitrides. Our DFT code often warns that a k-mesh, which is shifted off Γ, lacks the crystal's symmetry. For 107 bulk crystals with that warning, the HSE06 gaps were within 0.1 eV of VASP's. Its effect on the slabs is untested.", "warnings": ["Nothing tests how far the two crystals would react in time, or whether this interface could be grown. Other faces, endings or oxygen contents can give very different values."], "caution": "Some of these results are doubtful; see the notes after them.", "substrate": {"formula": "ZnSnSb2", "space_group": "I-42d", "lattice_lengths_A": [6.287, 6.287, 12.616], "face": "(110)", "cells_in_the_ending": 1, "outer_planes_before_relaxing": "ZnSnSb₂, ZnSnSb₂ at 2.3 Å", "on_the_relaxed_bare_face": "each element's outermost atom lies at a depth of 0.0 Å for Sb, 0.8 Å for Sn and 0.8 Å for Zn", "hse06_gap_eV": 0.36, "r2scan_rvv10_gap_without_spin_orbit_coupling_eV": 0.23, "spin_orbit_coupling_included": true, "bare_ionisation_energy_eV": 4.6, "bare_electron_affinity_eV": 4.24}, "film": {"formula": "TaP", "space_group": "I4_1md", "lattice_lengths_A": [3.318, 3.318, 11.35], "face": "(101)", "cells_in_the_ending": 1, "outer_planes_before_relaxing": "P, Ta at 0.5 Å, Ta at 1.3 Å, P at 2.4 Å", "on_the_relaxed_bare_face": "each element's outermost atom lies at a depth of 0.0 Å for P and 0.6 Å for Ta", "note": "The lattice lengths are the unstrained crystal's, and the bare levels the strained film's.", "bare_work_function_eV": 4.65}, "fit": "6 cells of TaP(101) on 2 of ZnSnSb₂(110), with [13-1] along [1-11], in 112.2 Å² and 176 atoms; the film is strained by −0.1% and −4.6% in the plane and +1.9% along its normal", "values": {"electron_barrier_eV": 0.23, "hole_barrier_eV": 0.13, "work_of_separation_J_per_m2": 1.63, "shortest_distance_across_A": 2.55, "interface_dipole_eV": 0.17}, "standard_errors": {"electron_barrier_eV": 0.2, "hole_barrier_eV": 0.2, "interface_dipole_eV": 0.2}, "definitions": {"electron_barrier_eV": "The substrate's conduction edge less the Fermi level.", "hole_barrier_eV": "The Fermi level less the substrate's valence edge.", "work_of_separation_J_per_m2": "The energy to part the interface into two relaxed slabs, with the film still strained.", "shortest_distance_across_A": "The shortest distance between an atom of the substrate and one of the film.", "interface_dipole_eV": "How far joining raises the film's levels against the substrate's, from where a common vacuum level puts them.", "standard_errors": "Rough allowances for tied endings, a field in a slab, charge in r²SCAN's bands or a semimetal's gap on the k-mesh. They aren't statistical, and leave out the method's own error."}, "search": ["the learned potential PET-MAD, with D3's dispersion, relaxed 32 placings of 2 pairs of endings, and has a work of separation of 1.76 J/m² for this one", "ZnSnSb₂ ends, before relaxing and in one cell of its face, in ZnSnSb₂, ZnSnSb₂ at 2.3 Å", "TaP ends, before relaxing and in one cell of its face, in P, Ta at 0.5 Å, Ta at 1.3 Å, P at 2.4 Å"], "other_endings": ["in the same DFT with TaP ending in P, P at 0.8 Å, Ta at 1.3 Å, Ta at 2.1 Å, which ranks 0.67 J/m² behind: electron barrier 0.29 eV, hole barrier 0.07 eV, dipole +1.13 eV and work of separation 1.16 J/m², with a bare work function of 5.65 eV for TaP and P–Zn nearest across (its joined cell's furthest atom, of Zn, moved 0.76 Å)"], "bonding": "shortest distance across 2.55 Å (P–Sb, the film's atom first); contacts within 1.17 times their covalent radii and 0.7 Å of both atoms' shortest: P–Sb 0.9 per nm² at 2.55 Å, P–Zn 0.9 per nm² at 2.62 Å, P–Sn 1.8 per nm² at 2.64–2.77 Å, Ta–Zn 5.3 per nm² at 2.78–3.17 Å, Ta–Sb 8.9 per nm² at 2.84–3.20 Å, Ta–Sn 3.6 per nm² at 2.86–3.28 Å", "structure": {"cell_A": [[7.717, 0.0, 0.0], [2.527, 14.536, 0.0], [0.0, 0.0, 48.0]], "symbols": "Sb Zn Sn Sb Sb Zn Sn Sb Sb Zn Sn Sb Sb Zn Sn Sb Sb Zn Sn Sb Sb Zn Sn Sb Sb Zn Sn Sb Sb Zn Sn Sb Sb Zn Sn Sb Sb Zn Sn Sb Sb Zn Sn Sb Sb Zn Sn Sb Sb Zn Sn Sb Sb Zn Sn Sb Sb Zn Sn Sb Sb Zn Sn Sb Sb Zn Sn Sb Sb Zn Sn Sb Sb Zn Sn Sb Sb Zn Sn Sb P Ta Ta P P Ta Ta P P Ta Ta P P Ta Ta P P Ta Ta P P Ta Ta P P Ta Ta P P Ta Ta P P Ta Ta P P Ta Ta P P Ta Ta P P Ta Ta P P Ta Ta P P Ta Ta P P Ta Ta P P Ta Ta P P Ta Ta P P Ta Ta P P Ta Ta P P Ta Ta P P Ta Ta P P Ta Ta P P Ta Ta P P Ta Ta P", "substrate_atoms": 80, "positions_from_the_learned_potential_A": [[3.66, 2.76, 7.08], [8.55, 7.48, 7.85], [6.1, 3.93, 7.84], [6.26, 6.55, 7.04], [2.65, 6.46, 9.43], [2.61, 14.47, 9.39], [2.55, 3.64, 9.53], [7.66, 2.57, 9.69], [6.33, 6.27, 11.62], [6.42, 3.63, 11.76], [3.86, 0.0, 11.76], [3.92, 2.82, 11.88], [7.78, 2.82, 13.86], [2.56, 3.63, 13.98], [0.0, 0.0, 13.98], [2.48, 6.26, 14.1], [3.78, 2.63, 16.09], [8.98, 7.27, 16.2], [6.42, 3.63, 16.2], [6.48, 6.46, 16.32], [2.62, 6.46, 18.31], [0.0, 0.0, 18.43], [2.56, 3.63, 18.43], [7.64, 2.63, 18.55], [6.34, 6.26, 20.53], [6.42, 3.63, 20.65], [3.86, 0.0, 20.65], [3.92, 2.82, 20.77], [7.78, 2.84, 22.74], [2.61, 3.49, 22.94], [7.7, 0.05, 22.85], [2.57, 6.17, 22.95], [3.66, 2.54, 25.18], [6.1, 14.38, 25.06], [6.28, 3.56, 25.04], [6.6, 6.4, 25.29], [3.19, 7.8, 27.33], [2.12, 0.78, 27.59], [2.21, 4.75, 26.62], [7.73, 2.92, 27.42], [8.79, 10.03, 7.08], [3.43, 0.21, 7.85], [3.5, 11.2, 7.84], [3.66, 13.82, 7.04], [7.77, 13.73, 9.43], [5.21, 7.2, 9.39], [7.67, 10.91, 9.53], [5.06, 9.84, 9.69], [3.74, 13.54, 11.62], [3.82, 10.9, 11.76], [1.26, 7.27, 11.76], [9.04, 10.09, 11.88], [5.18, 10.09, 13.86], [7.68, 10.9, 13.98], [5.12, 7.27, 13.98], [7.61, 13.53, 14.1], [8.9, 9.9, 16.09], [6.39, 14.54, 16.2], [3.82, 10.9, 16.2], [3.88, 13.72, 16.32], [7.74, 13.72, 18.31], [5.12, 7.27, 18.43], [7.68, 10.9, 18.43], [5.05, 9.9, 18.55], [3.75, 13.53, 20.53], [3.82, 10.9, 20.65], [8.98, 7.27, 20.65], [9.04, 10.09, 20.77], [5.23, 10.09, 22.65], [7.66, 10.99, 22.82], [5.18, 7.26, 22.93], [7.57, 13.58, 23.03], [8.98, 9.92, 24.81], [1.46, 7.26, 25.05], [3.81, 11.13, 24.83], [3.5, 13.86, 25.37], [6.78, 13.0, 27.47], [5.47, 6.03, 27.65], [8.83, 10.67, 27.48], [5.4, 9.69, 26.69], [3.93, 10.47, 40.96], [7.73, 9.24, 39.7], [2.51, 11.34, 39.05], [2.19, 8.95, 38.51], [4.57, 10.95, 37.65], [8.52, 9.9, 36.59], [3.19, 11.9, 35.8], [2.9, 9.54, 35.23], [5.29, 11.55, 34.45], [9.23, 10.49, 33.34], [3.92, 12.5, 32.56], [3.62, 10.14, 31.99], [8.14, 9.74, 31.2], [2.23, 11.09, 30.12], [8.93, 8.27, 29.37], [4.29, 10.73, 28.81], [6.08, 8.05, 40.96], [2.17, 6.82, 39.7], [4.66, 8.91, 39.05], [4.34, 6.53, 38.51], [6.72, 8.53, 37.65], [2.96, 7.48, 36.59], [5.34, 9.48, 35.8], [5.05, 7.12, 35.23], [7.44, 9.13, 34.45], [3.67, 8.07, 33.35], [6.06, 10.09, 32.56], [5.77, 7.72, 32.02], [2.57, 7.3, 31.21], [4.38, 8.63, 30.16], [3.33, 5.81, 29.39], [6.52, 8.22, 28.86], [8.23, 5.63, 40.96], [4.32, 4.4, 39.7], [6.81, 6.49, 39.05], [6.49, 4.11, 38.51], [1.16, 6.11, 37.65], [5.11, 5.06, 36.59], [7.49, 7.06, 35.8], [7.2, 4.7, 35.23], [1.87, 6.7, 34.45], [5.82, 5.65, 33.36], [8.21, 7.66, 32.56], [7.93, 5.29, 32.03], [4.74, 4.87, 31.23], [6.54, 6.21, 30.21], [5.54, 3.44, 29.37], [8.59, 5.9, 28.85], [2.66, 3.2, 40.96], [6.47, 1.98, 39.7], [1.25, 4.07, 39.05], [0.92, 1.68, 38.51], [3.31, 3.69, 37.65], [7.26, 2.63, 36.59], [1.93, 4.64, 35.8], [1.64, 2.27, 35.23], [4.03, 4.28, 34.45], [7.98, 3.22, 33.35], [2.65, 5.23, 32.57], [2.36, 2.86, 32.0], [6.89, 2.46, 31.21], [0.97, 3.81, 30.16], [7.62, 0.95, 29.4], [3.12, 3.44, 28.83], [4.82, 0.78, 40.96], [3.43, 14.09, 39.7], [3.4, 1.65, 39.05], [5.6, 13.8, 38.51], [5.46, 1.26, 37.65], [1.69, 0.21, 36.59], [4.08, 2.21, 35.8], [6.32, 14.39, 35.23], [6.18, 1.86, 34.45], [2.41, 0.8, 33.35], [4.8, 2.8, 32.57], [4.51, 0.44, 32.0], [1.33, 0.04, 31.22], [3.13, 1.38, 30.14], [4.6, 13.12, 29.37], [5.21, 1.07, 28.79], [9.49, 12.89, 40.96], [5.58, 11.67, 39.7], [8.08, 13.76, 39.05], [7.75, 11.38, 38.51], [2.42, 13.38, 37.65], [6.37, 12.32, 36.59], [8.76, 14.33, 35.8], [8.47, 11.96, 35.23], [3.14, 13.97, 34.45], [7.08, 12.91, 33.35], [6.95, 0.39, 32.56], [9.19, 12.56, 31.99], [6.01, 12.16, 31.19], [7.82, 13.52, 30.12], [6.7, 10.67, 29.33], [9.92, 13.13, 28.72]], "relaxed_positions_A": [[3.66, 2.76, 7.08], [8.55, 7.48, 7.85], [6.1, 3.93, 7.84], [6.26, 6.55, 7.04], [2.65, 6.46, 9.43], [2.61, 14.47, 9.39], [2.55, 3.64, 9.53], [7.66, 2.57, 9.69], [6.33, 6.27, 11.62], [6.42, 3.63, 11.76], [3.86, 0.0, 11.76], [3.92, 2.82, 11.88], [7.78, 2.82, 13.86], [2.56, 3.63, 13.98], [0.0, 0.0, 13.98], [2.48, 6.26, 14.1], [3.78, 2.63, 16.09], [8.98, 7.27, 16.2], [6.42, 3.63, 16.2], [6.48, 6.46, 16.32], [2.62, 6.46, 18.31], [0.0, 0.0, 18.43], [2.56, 3.63, 18.43], [7.64, 2.63, 18.55], [6.34, 6.26, 20.53], [6.42, 3.63, 20.65], [3.86, 0.0, 20.65], [3.92, 2.82, 20.77], [7.85, 2.88, 22.7], [2.67, 3.54, 22.92], [7.69, 0.1, 22.79], [2.56, 6.21, 22.98], [3.76, 2.56, 25.08], [6.15, 14.46, 25.0], [6.38, 3.54, 25.0], [6.65, 6.36, 25.32], [3.17, 7.78, 27.37], [1.93, 0.72, 27.6], [2.26, 4.58, 26.62], [7.76, 2.88, 27.46], [8.79, 10.03, 7.08], [3.43, 0.21, 7.85], [3.5, 11.2, 7.84], [3.66, 13.82, 7.04], [7.77, 13.73, 9.43], [5.21, 7.2, 9.39], [7.67, 10.91, 9.53], [5.06, 9.84, 9.69], [3.74, 13.54, 11.62], [3.82, 10.9, 11.76], [1.26, 7.27, 11.76], [9.04, 10.09, 11.88], [5.18, 10.09, 13.86], [7.68, 10.9, 13.98], [5.12, 7.27, 13.98], [7.61, 13.53, 14.1], [8.9, 9.9, 16.09], [6.39, 14.54, 16.2], [3.82, 10.9, 16.2], [3.88, 13.72, 16.32], [7.74, 13.72, 18.31], [5.12, 7.27, 18.43], [7.68, 10.9, 18.43], [5.05, 9.9, 18.55], [3.75, 13.53, 20.53], [3.82, 10.9, 20.65], [8.98, 7.27, 20.65], [9.04, 10.09, 20.77], [5.22, 10.08, 22.65], [7.65, 10.99, 22.81], [5.21, 7.25, 22.96], [7.6, 13.58, 23.0], [8.92, 9.94, 24.83], [1.49, 7.3, 25.12], [3.74, 11.18, 24.77], [3.58, 13.93, 25.25], [6.68, 13.06, 27.5], [5.48, 6.07, 27.69], [8.75, 10.89, 27.48], [5.25, 9.77, 26.69], [3.93, 10.47, 41.02], [7.74, 9.24, 39.77], [2.51, 11.33, 39.12], [2.19, 8.95, 38.58], [4.58, 10.95, 37.72], [8.53, 9.9, 36.66], [3.2, 11.9, 35.87], [2.91, 9.54, 35.3], [5.29, 11.54, 34.52], [9.23, 10.48, 33.4], [3.91, 12.49, 32.62], [3.62, 10.12, 32.04], [8.13, 9.73, 31.23], [2.21, 11.06, 30.18], [8.91, 8.25, 29.42], [4.27, 10.72, 28.83], [6.08, 8.05, 41.02], [2.17, 6.82, 39.77], [4.67, 8.91, 39.12], [4.34, 6.53, 38.58], [6.73, 8.53, 37.72], [2.96, 7.48, 36.66], [5.35, 9.48, 35.87], [5.06, 7.12, 35.3], [7.44, 9.12, 34.52], [3.66, 8.06, 33.4], [6.06, 10.07, 32.63], [5.77, 7.71, 32.07], [2.58, 7.29, 31.24], [4.4, 8.61, 30.2], [3.33, 5.76, 29.45], [6.49, 8.19, 28.84], [8.23, 5.62, 41.02], [4.32, 4.4, 39.77], [6.82, 6.49, 39.12], [6.5, 4.1, 38.58], [1.16, 6.11, 37.72], [5.11, 5.05, 36.66], [7.5, 7.05, 35.87], [7.21, 4.69, 35.3], [1.88, 6.7, 34.52], [5.82, 5.63, 33.42], [8.21, 7.66, 32.63], [7.93, 5.28, 32.08], [4.74, 4.87, 31.27], [6.54, 6.2, 30.26], [5.52, 3.41, 29.42], [8.58, 5.88, 28.81], [2.67, 3.2, 41.02], [6.47, 1.97, 39.77], [1.25, 4.07, 39.12], [0.93, 1.68, 38.58], [3.31, 3.68, 37.72], [7.26, 2.63, 36.66], [1.93, 4.63, 35.87], [1.64, 2.27, 35.3], [4.03, 4.28, 34.52], [7.97, 3.2, 33.41], [2.65, 5.22, 32.63], [2.36, 2.86, 32.03], [6.88, 2.46, 31.25], [0.96, 3.81, 30.2], [7.59, 0.9, 29.49], [3.07, 3.4, 28.84], [4.82, 0.78, 41.02], [3.43, 14.09, 39.77], [3.4, 1.64, 39.12], [5.61, 13.8, 38.58], [5.46, 1.26, 37.72], [1.7, 0.21, 36.66], [4.08, 2.21, 35.87], [6.32, 14.38, 35.3], [6.18, 1.85, 34.52], [2.41, 0.79, 33.41], [4.79, 2.8, 32.63], [4.51, 0.44, 32.03], [1.32, 0.04, 31.27], [3.11, 1.34, 30.16], [4.59, 13.1, 29.45], [5.19, 1.06, 28.78], [9.5, 12.89, 41.02], [5.58, 11.66, 39.77], [8.08, 13.76, 39.12], [7.76, 11.37, 38.58], [2.43, 13.37, 37.72], [6.38, 12.32, 36.66], [8.76, 14.32, 35.87], [8.47, 11.96, 35.3], [3.14, 13.97, 34.52], [7.08, 12.9, 33.4], [6.94, 0.38, 32.63], [9.19, 12.56, 32.04], [6.01, 12.16, 31.25], [7.81, 13.51, 30.15], [6.67, 10.64, 29.42], [9.89, 13.08, 28.72]], "largest_force_eV_per_A": 0.059}, "notes_on_the_results": {"warnings": ["r²SCAN all but closes ZnSnSb₂'s gap, so its edges are less sure.", "The Fermi level has reached r²SCAN's own conduction band, whose carriers hold it back, so the barriers are less sure. The edges are read just behind the relaxed atoms.", "TaP has few states at its Fermi level, which its faces, strain or doping can therefore move, and it's calculated without spin–orbit coupling.", "The joined cell has rearranged, moving an atom of Zn in ZnSnSb₂ by 2.1 Å, and another search could end elsewhere.", "The crystals have begun to react or mix, and the values include that. These atoms have lost at least half of their shortest bonds to their own crystal, and are bonded to the other: 1 Sb of ZnSnSb₂ (from Sn to P)."]}, "run_times": ["structure search with the learned potential PET-MAD and D3 (176 atoms): 324 s on 16 vCPUs (AMD EPYC).", "r²SCAN+rVV10 potentials and edges of a bulk crystal in our DFT code (8 atoms): 10 s on 16 vCPUs (AMD EPYC).", "HSE06 band edges of a bulk crystal in our DFT code (8 atoms): 34 s on 16 vCPUs (Intel Xeon).", "r²SCAN+rVV10 relaxation of a slab in our DFT code, 5 runs (80 to 176 atoms): 76 to 654 s each on 16 vCPUs (AMD EPYC).", "r²SCAN+rVV10 single point of a slab in our DFT code, 2 runs (176 atoms): 401 to 550 s each on 60 vCPUs (AMD EPYC, Intel Xeon).", "r²SCAN+rVV10 single point of a slab in our DFT code, 3 runs (80 to 96 atoms): 83 to 277 s each on 16 vCPUs (AMD EPYC)."]}